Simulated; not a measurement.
{"series": "Zn clusters on bare Si(100), with buckled dimers (p(2×2))", "what_changes": "the number of atoms", "about": "These values are gathered from the members' own records, and the series may have further members that aren't given here. A pair of members is compared in the methods that have both. The methods disagree on it if two put it in opposite orders, each by more than any stated margin, and it's otherwise too close to tell if one is within that margin. Signs are counted likewise. A percentage is null where the mean size is within the margin. Agreement between methods doesn't show that they're right.", "quantities": [{"quantity": "binding of the last atom, against a lone adatom, in eV", "methods_and_checks": ["Slab DFT in our DFT code, on the lowest flat and heaped clusters that a search with learned potentials and DFT found. Each semilocal method relaxed those, and any hybrid's or VASP's values are single points. A positive binding is a gain. One that breaks or much stretches a bond of the slab counts as reacted, and is used only where no other was found, or where most clusters react. A cluster is heaped if an atom sits on top of others, or stands over 1.2 Å above one and clearly further from the slab, so an upright one counts. Any other is called flat, and can be tilted, puckered or even three-dimensional. Either may be a saddle. This method missed our own marks against measurements. In r²SCAN+rVV10, dimers' binding on metals had a median error of 47% (0.09 eV; always guessing the measured median gives 34%), too strong in 6 of 14, with the right sign in 10 of 11 changes over 0.1 eV. Lone atoms' binding, nearly all on metals, had a median error of 26% (0.53 eV; always guessing the measured median gives 15%), too strong in 21 of 26, with the right sign in 48 of 62 changes over 0.1 eV. Whether the flat cluster of six is the lower gave the observed wetting in 50 of 59 pairs, and wrongly said 'wets' in 9 and 'does not wet' in 0, while guessing that metals alone are wetted gets 50. No nitride, silica or passivated face was among these. The search can miss a form's lowest cluster, and the slab, its mesh or a sheet's cell can be too small. A search of twice the effort from another seed, on 25 random pairs whose surface mostly stays intact, ended over 0.1 eV lower for 8 of 129 structures and as much higher for 1 (by at most 1.2 eV, or 11% of that one's binding against free atoms). It found 6 forms that the first hadn't, and missed 3. With a denser mesh (and a metal one layer thicker) or a wider sheet, the binding per atom of 12 clusters of four against free atoms moved by at most 0.09 eV (2%). Heaped less flat moved by at most 0.11 eV (10% of its mean size), but for one case whose new search missed the lowest heap, by 2.0 eV."], "members": [{"member": "2 atoms", "note": "Its own record lists doubts.", "r²SCAN+rVV10": 0.39, "PBEsol": 0.17, "rev-vdW-DF2": 0.02, "HSE06+D3(BJ)": 0.32}, {"member": "3 atoms", "note": "Its own record lists doubts.", "r²SCAN+rVV10": -0.03, "PBEsol": 0.02, "rev-vdW-DF2": 0.01}, {"member": "4 atoms", "note": "Its own record lists doubts.", "r²SCAN+rVV10": 0.32, "PBEsol": 0.24, "rev-vdW-DF2": 0.15}, {"member": "5 atoms", "note": "Its own record lists doubts.", "r²SCAN+rVV10": 0.66, "PBEsol": 0.55, "rev-vdW-DF2": 0.42}, {"member": "6 atoms", "note": "Its own record lists doubts.", "r²SCAN+rVV10": 0.32, "PBEsol": 0.65, "rev-vdW-DF2": 0.52}], "agreement": {"margin": 0.05, "all methods": {"on_each_member's_sign": {"agree": 3, "disagree": 0, "too_close_to_tell": 2}, "on_each_pair's_order": {"agree": 5, "disagree": 3, "too_close_to_tell": 2}}, "PBEsol against r²SCAN+rVV10": {"on_each_member's_sign": {"agree": 4, "disagree": 0, "too_close_to_tell": 1}, "on_each_pair's_order": {"agree": 6, "disagree": 3, "too_close_to_tell": 1}, "mean_difference": -0.006, "mean_absolute_difference_as_percent_of_the_mean_size": 45.9, "mean_absolute_difference_in_changes_between_members_as_percent_of_their_mean_size": 86.9}, "rev-vdW-DF2 against r²SCAN+rVV10": {"on_each_member's_sign": {"agree": 3, "disagree": 0, "too_close_to_tell": 2}, "on_each_pair's_order": {"agree": 5, "disagree": 3, "too_close_to_tell": 2}, "mean_difference": -0.108, "mean_absolute_difference_as_percent_of_the_mean_size": 59.3, "mean_absolute_difference_in_changes_between_members_as_percent_of_their_mean_size": 97.9}}}, {"quantity": "energy per atom over the bulk metal, in eV", "methods_and_checks": ["Slab DFT in our DFT code, on the lowest flat and heaped clusters that a search with learned potentials and DFT found. Each semilocal method relaxed those, and any hybrid's or VASP's values are single points. A positive binding is a gain. One that breaks or much stretches a bond of the slab counts as reacted, and is used only where no other was found, or where most clusters react. A cluster is heaped if an atom sits on top of others, or stands over 1.2 Å above one and clearly further from the slab, so an upright one counts. Any other is called flat, and can be tilted, puckered or even three-dimensional. Either may be a saddle. This method missed our own marks against measurements. In r²SCAN+rVV10, dimers' binding on metals had a median error of 47% (0.09 eV; always guessing the measured median gives 34%), too strong in 6 of 14, with the right sign in 10 of 11 changes over 0.1 eV. Lone atoms' binding, nearly all on metals, had a median error of 26% (0.53 eV; always guessing the measured median gives 15%), too strong in 21 of 26, with the right sign in 48 of 62 changes over 0.1 eV. Whether the flat cluster of six is the lower gave the observed wetting in 50 of 59 pairs, and wrongly said 'wets' in 9 and 'does not wet' in 0, while guessing that metals alone are wetted gets 50. No nitride, silica or passivated face was among these. The search can miss a form's lowest cluster, and the slab, its mesh or a sheet's cell can be too small. A search of twice the effort from another seed, on 25 random pairs whose surface mostly stays intact, ended over 0.1 eV lower for 8 of 129 structures and as much higher for 1 (by at most 1.2 eV, or 11% of that one's binding against free atoms). It found 6 forms that the first hadn't, and missed 3. With a denser mesh (and a metal one layer thicker) or a wider sheet, the binding per atom of 12 clusters of four against free atoms moved by at most 0.09 eV (2%). Heaped less flat moved by at most 0.11 eV (10% of its mean size), but for one case whose new search missed the lowest heap, by 2.0 eV."], "members": [{"member": "2 atoms", "note": "Its own record lists doubts.", "r²SCAN+rVV10": -0.02, "PBEsol": 0.11, "rev-vdW-DF2": 0.02}, {"member": "3 atoms", "note": "Its own record lists doubts.", "r²SCAN+rVV10": 0.06, "PBEsol": 0.13, "rev-vdW-DF2": 0.02}, {"member": "4 atoms", "note": "Its own record lists doubts.", "r²SCAN+rVV10": 0.01, "PBEsol": 0.09, "rev-vdW-DF2": -0.01}, {"member": "5 atoms", "note": "Its own record lists doubts.", "r²SCAN+rVV10": -0.09, "PBEsol": 0.0, "rev-vdW-DF2": -0.09}, {"member": "6 atoms", "note": "Its own record lists doubts.", "r²SCAN+rVV10": -0.1, "PBEsol": -0.08, "rev-vdW-DF2": -0.16}], "agreement": {"margin": 0.04, "all methods": {"on_each_member's_sign": {"agree": 1, "disagree": 0, "too_close_to_tell": 4}, "on_each_pair's_order": {"agree": 6, "disagree": 0, "too_close_to_tell": 4}}, "PBEsol against r²SCAN+rVV10": {"on_each_member's_sign": {"agree": 2, "disagree": 0, "too_close_to_tell": 3}, "on_each_pair's_order": {"agree": 6, "disagree": 0, "too_close_to_tell": 4}, "mean_difference": 0.078, "mean_absolute_difference_as_percent_of_the_mean_size": 139.3, "mean_absolute_difference_in_changes_between_members_as_percent_of_their_mean_size": 57.1}, "rev-vdW-DF2 against r²SCAN+rVV10": {"on_each_member's_sign": {"agree": 2, "disagree": 0, "too_close_to_tell": 3}, "on_each_pair's_order": {"agree": 6, "disagree": 0, "too_close_to_tell": 4}, "mean_difference": -0.016, "mean_absolute_difference_as_percent_of_the_mean_size": 57.1, "mean_absolute_difference_in_changes_between_members_as_percent_of_their_mean_size": 57.1}}}, {"quantity": "heaped less flat, for the whole cluster (positive if flat is lower), in eV", "methods_and_checks": ["Slab DFT in our DFT code, on the lowest flat and heaped clusters that a search with learned potentials and DFT found. Each semilocal method relaxed those, and any hybrid's or VASP's values are single points. A positive binding is a gain. One that breaks or much stretches a bond of the slab counts as reacted, and is used only where no other was found, or where most clusters react. A cluster is heaped if an atom sits on top of others, or stands over 1.2 Å above one and clearly further from the slab, so an upright one counts. Any other is called flat, and can be tilted, puckered or even three-dimensional. Either may be a saddle. This method missed our own marks against measurements. In r²SCAN+rVV10, dimers' binding on metals had a median error of 47% (0.09 eV; always guessing the measured median gives 34%), too strong in 6 of 14, with the right sign in 10 of 11 changes over 0.1 eV. Lone atoms' binding, nearly all on metals, had a median error of 26% (0.53 eV; always guessing the measured median gives 15%), too strong in 21 of 26, with the right sign in 48 of 62 changes over 0.1 eV. Whether the flat cluster of six is the lower gave the observed wetting in 50 of 59 pairs, and wrongly said 'wets' in 9 and 'does not wet' in 0, while guessing that metals alone are wetted gets 50. No nitride, silica or passivated face was among these. The search can miss a form's lowest cluster, and the slab, its mesh or a sheet's cell can be too small. A search of twice the effort from another seed, on 25 random pairs whose surface mostly stays intact, ended over 0.1 eV lower for 8 of 129 structures and as much higher for 1 (by at most 1.2 eV, or 11% of that one's binding against free atoms). It found 6 forms that the first hadn't, and missed 3. With a denser mesh (and a metal one layer thicker) or a wider sheet, the binding per atom of 12 clusters of four against free atoms moved by at most 0.09 eV (2%). Heaped less flat moved by at most 0.11 eV (10% of its mean size), but for one case whose new search missed the lowest heap, by 2.0 eV."], "members": [{"member": "3 atoms", "note": "Its own record lists doubts.", "r²SCAN+rVV10": 0.52, "PBEsol": 0.33, "rev-vdW-DF2": 0.15}, {"member": "4 atoms", "note": "Its own record lists doubts.", "r²SCAN+rVV10": 0.77, "PBEsol": 0.47, "rev-vdW-DF2": 0.28, "HSE06+D3(BJ)": 0.82}, {"member": "5 atoms", "note": "Its own record lists doubts.", "r²SCAN+rVV10": 0.82, "PBEsol": 0.73, "rev-vdW-DF2": 0.52}, {"member": "6 atoms", "note": "Its own record lists doubts.", "r²SCAN+rVV10": 1.17, "PBEsol": 1.38, "rev-vdW-DF2": 1.15, "HSE06+D3(BJ)": 1.05}], "agreement": {"margin": 0.05, "all methods": {"on_each_member's_sign": {"agree": 4, "disagree": 0}, "on_each_pair's_order": {"agree": 5, "disagree": 0, "too_close_to_tell": 1}}, "PBEsol against r²SCAN+rVV10": {"on_each_member's_sign": {"agree": 4, "disagree": 0}, "on_each_pair's_order": {"agree": 5, "disagree": 0, "too_close_to_tell": 1}, "mean_difference": -0.0925, "mean_absolute_difference_as_percent_of_the_mean_size": 24.1, "mean_absolute_difference_in_changes_between_members_as_percent_of_their_mean_size": 81.5}, "rev-vdW-DF2 against r²SCAN+rVV10": {"on_each_member's_sign": {"agree": 4, "disagree": 0}, "on_each_pair's_order": {"agree": 5, "disagree": 0, "too_close_to_tell": 1}, "mean_difference": -0.295, "mean_absolute_difference_as_percent_of_the_mean_size": 36.0, "mean_absolute_difference_in_changes_between_members_as_percent_of_their_mean_size": 74.0}, "HSE06+D3(BJ) against r²SCAN+rVV10": {"on_each_member's_sign": {"agree": 2, "disagree": 0}, "on_each_pair's_order": {"agree": 1, "disagree": 0}, "mean_difference": -0.035, "mean_absolute_difference_as_percent_of_the_mean_size": 8.8, "mean_absolute_difference_in_changes_between_members_as_percent_of_their_mean_size": 42.5}}}]}